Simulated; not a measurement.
{"property": "segregation of a dopant, solute or vacancy to a planar fault", "host": "Rh", "host_structure": "fcc", "fault": "top of the slip by 1/6[1 1 -2] on (1 1 1)", "guest": "As on a site of Rh", "series": ["Guests on sites of Rh at the top of the slip by 1/6[1 1 -2] on (1 1 1) in fcc Rh"], "definition": "A segregation energy is that of the cell with the guest at a site, less that with it at the reference, 9.9 Å from the fault's middle. A negative one means that the fault binds the guest. The crystal has slipped by 0.56 of the vector, where its energy is highest, so a negative one lowers the barrier to slip.", "method": "r²SCAN, with plane waves and PAW, in a fixed periodic cell of 120 sites, in which the faults lie 22 Å apart and the guest 9.3 Å from its images. The learned potential PET-MAD, which knows no charge, relaxed 15 starts, with the guest or its neighbours pushed off each site. r²SCAN relaxed every atom, from each ideal site, keeping each start's symmetry, with each atomic plane's centre held sideways. The plane waves faded out smoothly about a cutoff of 450 eV, with Gaussian smearing of 0.2 eV, and energies are taken to zero width. It was relaxed on 4×4×1 k-points, and its energy is on 7×7×2. The DFT code's search for lower electronic states ran on each final structure, on the coarser mesh, and included magnetic ones. PBEsol and RPBE repeated the main sites as single points on r²SCAN's structures, at 360 and 360 eV. The structures were scaled by 0.995 for PBEsol and 1.014 for RPBE, which brings the pure host to that functional's own volume. There is no spin–orbit coupling, and no vibration or temperature. Neighbours are listed out to 3.28 Å, or to 1.22 times the nearest one's distance if that is more.", "known_errors": "These segregation energies haven't been checked against measurements. Wider or longer cells, or denser k-meshes, moved the energies of ten substitutional solutes in nonmagnetic elemental metals by 0.005 eV (5%) on average, and at most by 0.02. Larger cells weren't tried in compounds. A search with three times the starts and no symmetry changed one of 13 cases drawn at random, none of them an interstitial, by over 0.01 eV. That was Ni in TiN, by 0.06, which can leave its site in several directions. A metal's expansion is an estimate, corrected by the finer mesh's stress and a guessed stiffness, and can differ by 0.05 Å from its relaxed structure's.", "segregation_energy_on_the_site_nearest_the_fault's_middle_eV": {"r2SCAN": -0.234, "PBEsol": -0.25, "RPBE": -0.225}, "agreement": "The methods agree on the sign. They span 0.025, or 11% of their mean size.", "sites": [{"height_ang": -1.14, "segregation_energy_eV": {"r2SCAN": -0.234, "PBEsol": -0.25, "RPBE": -0.225}, "r2SCAN": {"without_the_guest": {"neighbours_ang": "2 Rh at 2.649, 3 Rh at 2.680, 6 Rh at 2.688, 1 Rh at 3.193", "bader_charge_e": -0.01}, "neighbours_ang": "1 Rh at 2.609, 1 Rh at 2.616, 2 Rh at 2.655, 4 Rh at 2.663, 1 Rh at 2.704, 2 Rh at 2.734, 1 Rh at 3.240", "move_off_the_site_ang": 0.02, "bader_charge_e": 0.11, "segregation_on_the_coarser_mesh_eV": -0.242}}, {"height_ang": -3.32, "segregation_energy_eV": {"r2SCAN": -0.072, "PBEsol": -0.072, "RPBE": -0.065}, "r2SCAN": {"without_the_guest": {"neighbours_ang": "3 Rh at 2.680, 9 Rh at 2.687", "bader_charge_e": 0.01}, "neighbours_ang": "1 Rh at 2.643, 1 Rh at 2.651, 1 Rh at 2.657, 2 Rh at 2.671, 2 Rh at 2.690, 2 Rh at 2.704, 1 Rh at 2.715, 1 Rh at 2.720, 1 Rh at 2.732", "move_off_the_site_ang": 0.05, "bader_charge_e": 0.13, "segregation_on_the_coarser_mesh_eV": -0.086}}, {"height_ang": -5.52, "segregation_energy_eV": {"r2SCAN": 0.023}, "r2SCAN": {"without_the_guest": {"neighbours_ang": "12 Rh at 2.687", "bader_charge_e": 0.0}, "neighbours_ang": "2 Rh at 2.678, 4 Rh at 2.688, 5 Rh at 2.694, 1 Rh at 2.700", "move_off_the_site_ang": 0.01, "bader_charge_e": 0.11, "segregation_on_the_coarser_mesh_eV": 0.02}}, {"height_ang": -7.71, "segregation_energy_eV": {"r2SCAN": 0.014}, "r2SCAN": {"without_the_guest": {"neighbours_ang": "12 Rh at 2.688", "bader_charge_e": 0.0}, "neighbours_ang": "2 Rh at 2.683, 5 Rh at 2.689, 4 Rh at 2.695, 1 Rh at 2.702", "move_off_the_site_ang": 0.0, "bader_charge_e": 0.11, "segregation_on_the_coarser_mesh_eV": 0.015}}, {"height_ang": -9.91, "role": "the reference", "stands_at_eV": 0.0, "r2SCAN": {"without_the_guest": {"neighbours_ang": "12 Rh at 2.688", "bader_charge_e": 0.0}, "neighbours_ang": "2 Rh at 2.683, 4 Rh at 2.688, 4 Rh at 2.693, 2 Rh at 2.699", "move_off_the_site_ang": 0.0, "bader_charge_e": 0.12}}], "change_in_the_fault's_energy_for_each_percent_of_those_sites_mJ_per_m2": {"about": "It's an estimate for dilute guests spread at random, with no segregation. One part sums the energies on the 6 atomic planes of Rh nearest the fault, and is uncertain by about 2.2, from the reference alone. The other is from the fault's own stress, as each per cent changes the lattice by +0.022%, taken as alike along all axes.", "r2SCAN": -14.6, "its_parts": {"from_the_sites": -14.5, "from_the_lattice": -0.1}}, "relaxation_volume_at_the_reference_from_the_cell's_pressure_r2SCAN_ang3": 0.9, "clean_fault_r2SCAN": {"energy_mJ_per_m2": 496, "expansion_along_the_normal_ang": 0.06, "volume_for_each_site_ang3": 13.77}, "perfect_crystal_r2SCAN": {"space_group": "Fm-3m (225)", "unstrained_cell_to_which_the_indices_refer": {"a_ang": 3.801, "b_ang": 3.801, "c_ang": 3.801, "alpha": 90.0, "beta": 90.0, "gamma": 90.0}, "bulk_modulus_at_fixed_shape_and_sites_GPa": 281}, "structures_r2SCAN": {"about": "The atoms are those nearest the guest, in Å from it, with z along the fault's normal.", "cell_ang": [[8.063, -4.655, 0.0], [0.0, 9.311, 0.0], [-0.591, 1.21, 22.007]], "at_a_height_of_-1.14_ang": ["As 0.000 0.000 0.000", "Rh -0.594 1.199 2.240", "Rh 0.742 -1.115 2.248", "Rh 2.654 -0.007 0.035", "Rh 1.320 2.304 0.033", "Rh 1.330 -0.785 -2.167", "Rh -1.328 -2.308 0.024", "Rh -2.664 0.006 0.022", "Rh -0.017 1.548 -2.169", "Rh -1.363 -0.784 -2.200", "Rh 1.340 -2.380 -0.006", "Rh -1.393 2.354 -0.011", "Rh -1.967 -1.134 2.312", "Rh 2.099 1.213 2.323", "Rh 2.677 1.547 -2.159", "Rh -0.010 -3.112 -2.174", "Rh -2.703 1.550 -2.175", "Rh -0.604 -3.461 2.303", "Rh -3.301 1.211 2.302", "Rh 3.437 -1.126 2.303", "Rh 0.741 3.543 2.302", "Rh -0.601 -0.344 4.463", "Rh 1.334 0.770 -4.360", "Rh 4.021 -0.782 -2.163", "Rh -0.010 -1.557 -4.366", "Rh 2.083 -3.447 2.295", "Rh -1.355 0.771 -4.365", "Rh -1.944 3.529 2.293", "Rh 4.009 -2.339 0.021", "Rh -0.021 4.644 0.019"], "at_the_reference": ["As 0.000 0.000 0.000", "Rh -1.342 -2.321 0.002", "Rh 1.345 -2.323 0.004", "Rh -2.686 0.004 0.001", "Rh 2.688 0.004 0.003", "Rh 1.344 2.329 0.001", "Rh -1.343 2.331 0.000", "Rh 1.345 -0.770 -2.200", "Rh -1.343 -0.772 -2.201", "Rh 0.001 -1.550 2.205", "Rh -1.341 0.780 2.203", "Rh 0.001 1.558 -2.201", "Rh 1.347 0.781 2.205", "Rh 0.002 -3.101 -2.195", "Rh -2.688 -1.548 2.199", "Rh -2.688 1.556 -2.195", "Rh 2.690 1.556 -2.194", "Rh 2.690 -1.549 2.199", "Rh 0.000 3.109 2.198", "Rh 0.001 -4.651 0.001", "Rh -4.030 -2.323 0.002", "Rh -2.692 -3.100 -2.194", "Rh 2.694 -3.101 -2.193", "Rh 1.343 -3.881 2.197", "Rh -4.031 2.332 0.002", "Rh 4.036 -0.777 -2.193", "Rh 0.001 -1.546 -4.393", "Rh -4.034 0.785 2.196", "Rh -1.342 0.779 -4.393", "Rh 1.344 0.778 -4.393"]}, "run_times": ["r²SCAN relaxation of the perfect crystal, in the DFT code (1 atoms): 13 s on 8 vCPUs (AMD EPYC).", "r²SCAN single points of the perfect crystal, in the DFT code (10 atoms): 175 s on 8 vCPUs (AMD EPYC).", "r²SCAN relaxations and single points along a slip, in the DFT code, 2 runs (10 atoms): 179 to 1,861 s each on 16 vCPUs (AMD EPYC).", "a search of a guest's sites and forms on the learned potential PET-MAD (120 atoms): 40 s on 16 vCPUs (AMD EPYC).", "r²SCAN runs of the wide cell without a guest, in the DFT code, 2 runs (120 atoms): 186 to 1,125 s each on 16 vCPUs (AMD EPYC).", "r²SCAN relaxation and single point of a guest at one site, in the DFT code, 5 runs (120 atoms): 1,493 to 3,065 s each on 16 vCPUs (AMD EPYC).", "PBEsol search for the perfect crystal's volume, in the DFT code (1 atoms): 7 s on 8 vCPUs (AMD EPYC).", "PBEsol single points on r²SCAN's structures, in the DFT code, 3 runs (120 atoms): 974 to 2,373 s each on 16 vCPUs (Intel Xeon, Intel Xeon 6975P-C).", "RPBE search for the perfect crystal's volume, in the DFT code (1 atoms): 8 s on 8 vCPUs (AMD EPYC).", "RPBE single points on r²SCAN's structures, in the DFT code, 3 runs (120 atoms): 677 to 1,229 s each on 16 vCPUs (AMD EPYC, Intel Xeon)."]}